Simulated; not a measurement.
{"reaction": "PtCl2(CO)2 + CH3 → PtCl(CO)2 + CH3Cl", "what": "Abstraction in the gas: CH3 takes Cl from Pt.", "about": "One reaction of two uncharged molecules in the gas. The first is a precursor for atomic layer or chemical vapour deposition, a fragment of one or the product of its earlier exchanges, and the other a co-reactant, etchant, by-product or radical that it may meet. Such reactions run where doses overlap, and are only analogues of those on a surface. The reaction was listed by rule, so the same pair may react faster in another way, and its molecules may never have been made. Each is taken as a monomer, though some, such as BH3 and many of Al's, dimerise. Formulas show which atoms are joined, and no multiple bonds.", "method": {"program": "PySCF 2.15.1, in Gaussian basis sets with density fitting. Elements beyond Kr have scalar-relativistic core potentials, and lighter ones no relativity.", "search": "The learned potential OrbMol-v2 searched each molecule's shapes, conformers and spins. It sought the path from random guesses with the bonds half made, and by drawing the free molecules together, and followed each saddle down on both sides. Isomers of one complex are taken to interconvert freely.", "structures": "The lowest few forms of each molecule and the lowest path's saddles were relaxed in ωB97X-D3(BJ), in def2-TZVP with def2-SVP on C and H. So were that path's intermediates, and the reactants' complex and the deepest one where the potential binds them by over 34 kJ/mol, in one whole spin. That functional also gave the harmonic vibrations (by finite differences), the dipoles, the Mayer bond orders and the Hirshfeld charges, whose free atoms are spherical, spin-restricted Hartree–Fock ones.", "energies": "Single points on those structures in def2-TZVPD, with no counterpoise correction. ωB97M-V is the main method, and each molecule has the spin that is lowest in it. Open shells are unrestricted, and so is a singlet saddle, pair's complex or molecule with a partly filled d shell, where ωB97X-D3(BJ) finds that lower. Those states were tested for stability only in that functional, from which the others start. The d⁰ molecules of Cr, Ru and Os were tested too, unless a doubt says otherwise, but are taken as open shells only where all four functionals prefer that by 8 kJ/mol or more, since exact exchange favours it. Other singlet molecules are restricted and untested. r²SCAN has no exact exchange, and usually puts barriers too low. Spin–orbit coupling is left out, but for the levels of free O, OH and halogen atoms, which are from separate first-order PBE0 runs in our DFT code.", "CCSD(T)": "On restricted Hartree–Fock orbitals with a frozen core, in def2-TZVPP, plus MP2's change on going to def2-QZVPP. It isn't extrapolated to a complete basis. Transition metals' outer s and p shells, and the d shells of Ga to Br and In to I, are correlated in these valence bases with no counterpoise correction, which overbinds their saddles and complexes (by up to 26 kJ/mol, or 39%, in a few tests in MP2).", "thermal_terms": "Ideal gases at 1 bar, of rigid rotors with unscaled harmonic vibrations, each in one conformer. The entropy of modes under about 100 cm⁻¹ is damped by Grimme's formula. All the methods share these terms.", "rates": "Transition-state theory from the free reactants over each saddle, with Eckart's tunnelling. That is in series with their meeting, as hard spheres 5 Å across, and with the products' parting, by detailed balance with such a meeting (or for a single product, with its falling apart at kT/h). They're forward rates, in the limit of high pressure, with any complex in a steady state. An error of 10 kJ/mol changes one eightfold at 300 °C. The shared entropies' error can be tenfold too, and isn't in the spread."}, "known_errors": ["Against measurements on small molecules, ωB97M-V missed three of our five marks. Its reaction enthalpies are off by 7 kJ/mol on average (8%) in 27 cases with no transition metal, which passed, and by 20 (24%) in 14 with one, which missed. Its 16 rates of abstraction are off threefold on average, which passed. Its 12 other rates are off twentyfold, and their changes between like cases by 106%, which missed. The worst are its only two of transition metals: Ti(NMe2)4 with NH3 is ten million times too slow, for no known reason, and Fe(CO)4 with H2, which changes spin, 20,000 times too fast. Its 20 activation energies are off by 7 kJ/mol (42%), which missed. In that order CCSD(T), which lacks that Ti case, is off by 6%, 16%, elevenfold, eightfold and 21%. Four more cases have no calculated rate. Nearly all the rates are of silanes and germanes, and none is of Mo, W, Ru, Rh or Ir, nor of an exchange between centres, a silylation, an addition to an oxo or a transfer of O.", "In 47 random cases with a rate, most of them small, a separate search from other random starts gave one over ten times higher in 1 (2%), by 300,000 times, and over ten times lower in 2.", "DFT refines only the potential's lowest saddle for a stage, unless that fails. "], "molecules": {"PtCl2(CO)2": {"spin": "singlet", "reacting_bonds": ["Pt–Cl 2.28 Å, order 0.81"], "charges_e": ["Pt +0.33"], "dipole_D": 5.68, "symmetry_number": 2}, "CH3": {"spin": "doublet", "dipole_D": 0.0, "symmetry_number": 6}, "PtCl(CO)2": {"spin": "doublet", "charges_e": ["Pt +0.23"], "dipole_D": 3.62, "symmetry_number": 1}, "CH3Cl": {"spin": "singlet", "reacting_bonds": ["C–Cl 1.77 Å, order 0.97"], "charges_e": ["C -0.08"], "dipole_D": 1.95, "symmetry_number": 3}}, "reaction_enthalpy_at_298_K_kJ_mol": {"ωB97M-V": -35.1, "PW6B95-D3(BJ)": -35.7, "PBE0-D3(BJ)": -30.6, "r²SCAN-D4": -11.4, "CCSD(T)": -19.0, "range": "24.3 kJ/mol, 92% of their mean size", "signs": "agree"}, "of_which_zero_point_kJ_mol": 13.2, "reaction_entropy_at_298_K_J_mol_K": 30.4, "ωB97M-V_reaction_free_energy_at_1_bar_kJ_mol": {"100 °C": -46.2, "200 °C": -48.7, "300 °C": -50.8, "400 °C": -52.7}, "paths": [{"whole_spin": "doublet", "tries": 264, "path": "The lowest found. A lower one may exist.", "stages": [{"saddle_between": "the reactants' complex and the products' complex, by descents in DFT", "imaginary_mode_cm-1": "488i", "enthalpy_over_the_free_reactants_at_298_K_kJ_mol": {"ωB97M-V": 52.3, "PW6B95-D3(BJ)": 39.2, "PBE0-D3(BJ)": 44.0, "r²SCAN-D4": 48.2, "CCSD(T)": 62.3, "range": "23.1 kJ/mol, 47% of their mean size", "signs": "agree"}, "of_which_zero_point_kJ_mol": 7.6, "entropy_at_298_K_J_mol_K": -105.0, "parting": ["Pt–Cl 2.42 Å, order 0.61"], "forming": ["C–Cl 2.23 Å, order 0.35"], "charge_on_the_first_reactants_atoms_e": -0.07, "spin_on_them": 0.41, "structure_Å": "Pt 0.00 0.00 0.00; C 1.05 1.59 0.38; O 1.70 2.48 0.61; C -1.10 -1.55 -0.39; O -1.71 -2.48 -0.61; Cl 1.92 -1.33 0.05; Cl -1.99 1.37 -0.05; C -3.83 2.63 -0.04; H -4.33 2.27 -0.94; H -4.27 2.34 0.91; H -3.40 3.63 -0.10"}], "lowest_complexes_found": [{"what": "the reactants' complex", "enthalpy_over_the_free_reactants_at_298_K_kJ_mol": {"ωB97M-V": -24.1, "PW6B95-D3(BJ)": -19.7, "PBE0-D3(BJ)": -18.3, "r²SCAN-D4": -12.2, "range": "11.9 kJ/mol, 64% of their mean size", "signs": "agree"}, "entropy_at_298_K_J_mol_K": -125.5, "parting": ["Pt–Cl 2.30 Å, order 0.80"], "forming": ["C–Cl 3.02 Å, order 0.04"], "other_bonds_between_the_two": ["Pt–C 2.06 Å, order 0.88"], "charge_on_the_first_reactants_atoms_e": 0.08, "spin_on_them": 0.98}]}], "rates": {"°C": [100, 200, 300, 400], "log10_rate_constant_cm3_per_molecule_and_s": {"ωB97M-V": [-19.3, -17.8, -16.8, -16.1], "PW6B95-D3(BJ)": [-17.5, -16.3, -15.6, -15.0], "PBE0-D3(BJ)": [-18.2, -16.9, -16.0, -15.4], "r²SCAN-D4": [-18.8, -17.3, -16.4, -15.7], "CCSD(T)": [-20.7, -18.9, -17.7, -16.8], "range": [3.2, 2.6, 2.1, 1.8]}, "ωB97M-V_log10_chance_per_collision": [-10.1, -8.6, -7.6, -6.9], "ωB97M-V_limited_at_300_°C_by": "a saddle", "ωB97M-V_tunnelling_factor_at_the_highest_saddle": [1.2, 1.1, 1.1, 1.1]}, "doubts": ["An open 5d shell has strong spin–orbit coupling, which is left out, and can move these energies by tens of kJ/mol."], "run_times": ["search over shapes, conformers and spins, with the learned potential OrbMol-v2, 4 runs (4 to 7 atoms): 13 to 25 s each on 4 vCPUs (AMD EPYC, Intel Xeon).", "ωB97X-D3(BJ) relaxations and vibrations, and single points in four functionals, in PySCF, 2 runs (6 to 7 atoms): 400 to 2,332 s each on 16 vCPUs (AMD EPYC).", "ωB97X-D3(BJ) relaxations and vibrations, and single points in four functionals, in PySCF, 2 runs (4 to 5 atoms): 17 to 38 s each on 4 vCPUs (AMD EPYC).", "search for a reaction's path, with the learned potential OrbMol-v2, 2 runs (11 atoms): 250 to 416 s each on 16 vCPUs (AMD EPYC).", "ωB97X-D3(BJ) saddle search and vibrations, and single points in four functionals, in PySCF (11 atoms): 2,560 s on 8 vCPUs (AMD EPYC).", "ωB97X-D3(BJ) relaxation of a complex, its vibrations, and single points in four functionals, in PySCF (11 atoms): 1,252 s on 8 vCPUs (AMD EPYC).", "CCSD(T) in a triple-zeta basis, and MP2 in that and a quadruple-zeta one, in PySCF (11 atoms): 6,366 s on 32 vCPUs (AMD EPYC).", "CCSD(T) in a triple-zeta basis, and MP2 in that and a quadruple-zeta one, in PySCF, 2 runs (6 to 7 atoms): 822 to 2,374 s each on 16 vCPUs (AMD EPYC).", "CCSD(T) in a triple-zeta basis, and MP2 in that and a quadruple-zeta one, in PySCF, 2 runs (4 to 5 atoms): 11 to 18 s each on 4 vCPUs (AMD EPYC)."]}